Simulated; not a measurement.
{"property": "binding of a point defect to a dislocation", "host": "Al", "host_structure": "fcc", "dislocation": "1/2⟨110⟩ 60° dislocation", "burgers_vector": "1/2⟨110⟩, 2.84 Å long", "line": "⟨110⟩", "glide_plane": "{111}", "defect": "Fe in place of Al", "series": ["Substitutes for Al, and its vacancy, at the 1/2⟨110⟩ 60° dislocation in Al, by defect", "Fe in place of Al at the dislocations of Al, by dislocation", "Substitutional Fe at the 1/2⟨110⟩ 60° dislocation in fcc elements, by host"], "definition": "The defect's energy in the perfect crystal less that at its best place found at the core, each over the same cell without it, so that a positive value means attraction. The defect is defined by the atoms added and removed, and may take any shape.", "cell": "A periodic cell of 630 atoms, 8.5 Å long along the line, has two straight dislocations of opposite sign. Each lies 24 Å from the nearest other, and the cell was strained to cancel its mean normal stresses across the line, which leaves shear stresses of up to 0.4 GPa. Like dislocations repeat every 43 Å on a glide plane, which makes a split or spread core narrower than a lone one. One dislocation takes the defect.", "method": "Plane-wave PAW DFT in our DFT code, at 0 K, with no vibrations or spin–orbit coupling. Every run has a cutoff of 330 eV (the middle of its fade, and below the program's default for many elements) and Gaussian smearing of 0.25 eV. PBEsol relaxed the structures, at its own lattice. The values in r²SCAN and RPBE are single points on those, scaled to each one's own volume. Each supercell's energy follows our DFT code's search for lower electronic states, magnetic ones included. The reference is a perfect supercell of 243 atoms with the same length along the line. Forces are under 0.02 eV/Å, with the atoms over 11 Å across the line from the defect held, on a 1×1×2 k-mesh that is shifted by a quarter step. Half-shifted meshes of 2×2×7 and 3×3×7 in the two cells, run from the same moments with no new search, change PBEsol's binding by +0.10 eV, which is added to each method's value. They also decide between places within 0.08 eV.", "search": "At the core the learned potential PET-OMat made 39 relaxations, from unlike sites and from random leaps. DFT relaxed 5 structures: the lowest of those and some sites picked for their strain or bonding. The perfect crystal was searched likewise, with 2 in DFT.", "known_errors": "This kind of calculation narrowly missed its check against measurements. r²SCAN gave 9 of 13 bindings within a factor of 1.5 (median error 18%), while H in Al, N in Fe, O in Ta and Ag in Al were 36 to 70% too weak. Differences between like cases had 13 of 16 signs right, but a median error of 53%, where 50% was allowed. That covers only the hosts Al, Fe, Ni, Cu, Ag, Ta and W. In a test with embedded-atom potentials, this cell bound a vacancy 15% more strongly in Al and 26% more strongly in Cu than a cell over twice as wide. In 5 DFT repeats, a line at least half as long again changed the binding by 0.015 eV (3%) on average. In 11 random cases, a search twice as wide and from another seed changed none by over 0.03 eV (3%). On nine bindings in Al, Cu, Mo and W, eight of them in smaller cells, r²SCAN in VASP differed by 0.012 eV (2%) on average, and by at most 0.035 eV (9%). On 27 in Al, Nb and Ta it differed by 0.029 eV (4%) on average, and most for Fe, whose moments differed too: by 0.12 eV (14%) in Ta, and by 0.23 eV in Nb, where our DFT code found no binding. In 58 tests of r²SCAN, PBEsol and RPBE on small cells, these settings gave forces within 0.5% of those at 600 eV with the default cores.", "binding_energy_eV": {"PBEsol": 0.38, "r²SCAN": 0.25, "RPBE": 0.31}, "agreement": "All find attraction. They span 0.13 eV, or 41% of their mean size.", "by_place": {"about": "PBEsol's binding at each unlike place that it relaxed, on the relaxations' mesh, plus the finer meshes' change of the best place's binding. So the other rows can be 0.1 eV off.", "columns": ["x from the core's middle (Å)", "y", "the clean site's volume (% over the crystal's)", "nearest atoms", "binding (eV)"], "rows": [[-2.6, -1.2, -2.3, "11 Al at 2.56–2.80 Å", 0.38], [-0.2, -1.2, -1.8, "11 Al at 2.55–2.82 Å", 0.32], [-1.9, -3.4, -2.6, "12 Al at 2.64–2.83 Å", 0.12], [6.2, -12.6, -0.1, "12 Al at 2.69–2.75 Å", 0.04, "between the dislocations"], [-3.3, 1.4, 8.2, "10 Al at 2.48–2.73 Å", -0.26]]}, "structures_in_PBEsol": {"about": "Of the main states. Atoms are given in Å from the guest, with z along the line, and at the core y normal to {111}. The crystal's nearest neighbours are 2.84 Å apart. A Löwdin charge depends on its basis, and suits only a comparison of the two places.", "clean_core": {"atoms_unlike_the_crystal's_by_common_neighbour_analysis_in_2.84_ang_of_line": {"hcp": 4, "other": 4}}, "at_the_core": {"ang_from_the_core's_middle": 2.9, "side": "the extra half-plane's (compressed)", "clean_site's_Voronoi_volume_percent_over_the_crystal's": -2.3, "nearest_atoms": "11 Al at 2.56–2.80 Å", "ang_off_its_site": 0.16, "host_atoms_that_moved_over_0.3_bonds": 0, "Lowdin_charge_e": 0.44, "moment_added_to_the_cell_muB": 0.0, "atoms": ["Fe 0.00 0.00 0.00", "Al -2.19 0.32 -1.29", "Al 2.19 0.21 -1.32", "Al 2.19 0.21 1.33", "Al -1.59 -2.03 -0.02", "Al 0.74 -2.14 1.31", "Al -2.19 0.30 1.40", "Al 0.03 2.32 -1.24", "Al 0.74 -2.15 -1.42", "Al 0.04 2.33 1.45", "Al -0.02 0.06 -2.75", "Al -0.01 0.04 2.80", "Al -2.70 2.68 0.14", "Al 3.15 -2.22 -0.12", "Al 2.94 2.57 0.17", "Al -1.65 -2.17 2.83", "Al -1.65 -2.17 -2.87"]}, "in_the_perfect_crystal": {"nearest_atoms": "12 Al at 2.72–2.75 Å", "ang_off_its_site": 0.0, "host_atoms_that_moved_over_0.3_bonds": 0, "Lowdin_charge_e": 0.48, "moment_added_to_the_cell_muB": 0.2, "guest's_Hirshfeld_moment_muB": 0.22, "atoms": ["Fe 0.00 0.00 0.00", "Al -2.35 0.00 1.36", "Al 0.78 -2.22 1.37", "Al 2.36 0.00 -1.37", "Al -0.78 2.22 -1.37", "Al -0.78 2.22 1.37", "Al 2.36 0.01 1.37", "Al -1.58 -2.22 0.00", "Al 0.78 -2.22 -1.37", "Al -2.36 0.00 -1.37", "Al 1.58 2.23 0.00", "Al 0.00 0.00 2.74", "Al 0.00 0.00 -2.75", "Al -1.65 -2.33 2.85", "Al 3.30 -2.33 0.00", "Al 1.65 2.33 2.85", "Al -3.30 2.33 0.00", "Al 1.65 2.33 -2.85", "Al -1.65 -2.33 -2.86"]}}, "run_times": ["PBEsol relaxation of the host alone in the dipole's cell, with a search for lower electronic states, in our DFT code (630 atoms): 513 s on 32 vCPUs (AMD EPYC).", "a search of a defect's sites and shapes, with the learned potential PET-OMat, 2 runs (243 to 630 atoms): 45 to 75 s each on 16 vCPUs (Intel Xeon).", "PBEsol relaxation of the defect in the dipole's cell, with a search for lower electronic states, in our DFT code, 5 runs (630 atoms): 48 to 85 s each on one H100.", "PBEsol single point of the host alone in the dipole's cell, on a finer mesh, in our DFT code (630 atoms): 22 s on one H100.", "PBEsol single point of the defect in the dipole's cell, on a finer mesh, in our DFT code, 2 runs (630 atoms): 28 to 29 s each on one H100.", "r²SCAN single point of the defect in the dipole's cell, with a search for lower electronic states, in our DFT code (630 atoms): 50 s on one H100.", "r²SCAN single point of the host alone in the dipole's cell, with a search for lower electronic states, in our DFT code (630 atoms): 591 s on 32 vCPUs (AMD EPYC).", "RPBE single point of the defect in the dipole's cell, with a search for lower electronic states, in our DFT code (630 atoms): 67 s on one H100.", "RPBE single point of the host alone in the dipole's cell, with a search for lower electronic states, in our DFT code (630 atoms): 409 s on 32 vCPUs (AMD EPYC).", "PBEsol relaxation of the host alone in the perfect supercell, with a search for lower electronic states, in our DFT code (243 atoms): 136 s on 8 vCPUs (AMD EPYC).", "PBEsol relaxation of the defect in the perfect supercell, with a search for lower electronic states, in our DFT code, 2 runs (243 atoms): 16 s each on one H100.", "PBEsol single point of the host alone in the perfect supercell, on a finer mesh, in our DFT code (243 atoms): 67 s on 32 vCPUs (AMD EPYC).", "PBEsol single point of the defect in the perfect supercell, on a finer mesh, in our DFT code (243 atoms): 12 s on one H100.", "r²SCAN single point of the defect in the perfect supercell, with a search for lower electronic states, in our DFT code (243 atoms): 14 s on one H100.", "r²SCAN single point of the host alone in the perfect supercell, with a search for lower electronic states, in our DFT code (243 atoms): 176 s on 8 vCPUs (AMD EPYC).", "RPBE single point of the defect in the perfect supercell, with a search for lower electronic states, in our DFT code (243 atoms): 13 s on one H100.", "RPBE single point of the host alone in the perfect supercell, with a search for lower electronic states, in our DFT code (243 atoms): 156 s on 8 vCPUs (AMD EPYC)."]}